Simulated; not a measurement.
{"material": "R-3m RbLaSe₂(10-11) on P-3m1 BaMg₂Sb₂(0001)", "family": "junctions of semiconductors and insulators", "design": {"substrate": "BaMg2Sb2", "film": "RbLaSe2", "fit": 1}, "method": "One abrupt interface between two stoichiometric slabs in vacuum, at 0 K, with the film strained to the substrate. Indices are on the axes of each space group's standard setting. Each crystal was relaxed beforehand in r²SCAN+rVV10 in VASP. The learned potential PET-MAD ranked its faces and endings, and with D3 chose the arrangement, and but for magnetic metals and some other magnets set the film's thinning and inner displacements and each slab's far face, which DFT holds as they are. r²SCAN+rVV10 in our DFT code (PAW, 480 eV, dipole correction) relaxed up to 6 Å on each side of the interface, and the same atoms of each slab alone, for up to three pairs of endings. The values are those of the pair with the highest work of separation less the cost of its two cuts, which is the potential's less what the bare slabs gain in DFT. Band edges are those of the unstrained bulk crystals in HSE06, plus any spin–orbit shift from r²SCAN in VASP, lined up by the atoms' potentials in each slab's middle, and followed to the interface along any field there.", "check_against_measurements": {"summary": "The valence offsets were compared with published measurements on 103 pairs, whatever face was measured, and the conduction offsets on 40, many of them derived from measured gaps. They were 0.91 and 0.93 eV off (root mean square). Half of the valence offsets were within 0.38 eV, but 19 missed by over 1 eV, and the worst by 3.9 eV. Sorted afterwards, those with a face that is said to be made neutral by a partly filled plane, or with a warning of a field, did no better than predicting no change, and those with a gap of over 6 eV were about 1.2 eV off. The work and the dipole are unchecked. About a fifth of the library was added after this comparison: most of its magnets, ordered alloys and semimetals, every crystal of over 24 atoms, and those with Pr, Nd or a noble gas.", "properties": {"valence offset": {"bar": "missed, with a mean error in a change of 0.92 eV, against a bar of 0.35 and 1.76 for predicting no change", "least_change_taken_as_resolved": "0.95 eV"}, "conduction offset": {"bar": "missed, with a mean error in a change of 0.70 eV, against a bar of 0.35 and 1.42 for predicting no change", "least_change_taken_as_resolved": "0.95 eV"}}}, "known_limit": "Our DFT code often warns that a k-mesh, which is shifted off Γ, lacks the crystal's symmetry. For 107 bulk crystals with that warning, the HSE06 gaps were within 0.1 eV of VASP's. Its effect on the slabs is untested.", "warnings": ["Nothing tests how far the two crystals would react in time, or whether this interface could be grown. Other faces, endings or oxygen contents can give very different values."], "caution": "Some of these results are doubtful; see the notes after them.", "substrate": {"formula": "BaMg2Sb2", "space_group": "P-3m1", "lattice_lengths_A": [4.776, 4.776, 8.149], "face": "(0001)", "cells_in_the_ending": 1, "outer_planes_before_relaxing": "Mg, Sb at 0.9 Å", "on_the_relaxed_bare_face": "each element's outermost atom lies at a depth of 0.0 Å for Mg, 0.5 Å for Sb and 2.8 Å for Ba", "hse06_gap_eV": 1.17, "r2scan_rvv10_gap_without_spin_orbit_coupling_eV": 1.16, "spin_orbit_coupling_included": true, "bare_ionisation_energy_eV": 4.18, "bare_electron_affinity_eV": 3.01}, "film": {"formula": "RbLaSe2", "space_group": "R-3m", "lattice_lengths_A": [4.443, 4.443, 23.658], "face": "(10-11)", "cells_in_the_ending": 2, "outer_planes_before_relaxing": "Rb, Se₂ at 0.9 Å, La₂ at 1.9 Å, Se₂ at 2.9 Å", "on_the_relaxed_bare_face": "each element's outermost atom lies at a depth of 0.0 Å for Rb, 0.9 Å for Se and 2.1 Å for La", "note": "The lattice lengths are the unstrained crystal's, and the bare levels the strained film's.", "hse06_gap_eV": 2.87, "r2scan_rvv10_gap_without_spin_orbit_coupling_eV": 2.58, "spin_orbit_coupling_included": true, "bare_ionisation_energy_eV": 4.72, "bare_electron_affinity_eV": 1.85}, "fit": "4 cells of RbLaSe₂(10-11) on 7 of BaMg₂Sb₂(0001), with [01-1-1] along [1-100], in 138.3 Å² and 185 atoms; the film is strained by +0.8% and −3.4% in the plane and +0.8% along its normal", "values": {"valence_offset_eV": -1.48, "conduction_offset_eV": 0.23, "work_of_separation_J_per_m2": 0.51, "shortest_distance_across_A": 2.58, "interface_dipole_eV": -0.94, "alignment": "straddling (type I), with the lower conduction edge in BaMg₂Sb₂ and the higher valence edge in BaMg₂Sb₂"}, "standard_errors": {}, "definitions": {"valence_offset_eV": "The film's valence edge less the substrate's.", "conduction_offset_eV": "The film's conduction edge less the substrate's.", "work_of_separation_J_per_m2": "The energy to part the interface into two relaxed slabs, with the film still strained.", "shortest_distance_across_A": "The shortest distance between an atom of the substrate and one of the film.", "interface_dipole_eV": "How far joining raises the film's levels against the substrate's, from where a common vacuum level puts them."}, "search": ["the learned potential PET-MAD, with D3's dispersion, relaxed 32 placings, and has a work of separation of 0.56 J/m² for this one", "BaMg₂Sb₂ ends, before relaxing and in one cell of its face, in Mg, Sb at 0.9 Å", "RbLaSe₂(10-11) is made neutral by a partly filled outer plane, and ends, before relaxing and in 2 cells of its face, in Rb, Se₂ at 0.9 Å, La₂ at 1.9 Å, Se₂ at 2.9 Å"], "other_endings": [], "bonding": "shortest distance across 2.58 Å (Se–Mg, the film's atom first); contacts within 1.17 times their covalent radii and 0.7 Å of both atoms' shortest: Se–Mg 2.9 per nm² at 2.58–2.73 Å, Rb–Mg 2.2 per nm² at 3.20–3.46 Å, Rb–Sb 2.9 per nm² at 3.56–3.87 Å, La–Sb 1.4 per nm² at 3.80–3.89 Å", "structure": {"cell_A": [[0.0, 8.272, 0.0], [-16.716, -4.136, 0.0], [0.0, 0.0, 56.0]], "symbols": "Mg Sb Ba Sb Mg Mg Sb Ba Sb Mg Mg Sb Ba Sb Mg Mg Sb Ba Sb Mg Mg Sb Ba Sb Mg Mg Sb Ba Sb Mg Mg Sb Ba Sb Mg Mg Sb Ba Sb Mg Mg Sb Ba Sb Mg Mg Sb Ba Sb Mg Mg Sb Ba Sb Mg Mg Sb Ba Sb Mg Mg Sb Ba Sb Mg Mg Sb Ba Sb Mg Mg Sb Ba Sb Mg Mg Sb Ba Sb Mg Mg Sb Ba Sb Mg Mg Sb Ba Sb Mg Mg Sb Ba Sb Mg Mg Sb Ba Sb Mg Mg Sb Ba Sb Mg Rb Se Se La La Se Se Rb Rb Se Se La La Se Se Rb Rb Se Se La La Se Se Rb Rb Se Se La La Se Se Rb Rb Se Se La La Se Se Rb Rb Se Se La La Se Se Rb Rb Se Se La La Se Se Rb Rb Se Se La La Se Se Rb Rb Se Se La La Se Se Rb Rb Se Se La La Se Se Rb", "substrate_atoms": 105, "positions_from_the_learned_potential_A": [[-11.94, 1.38, 6.63], [-14.33, 2.76, 7.17], [-14.33, 0.0, 9.47], [-11.94, 1.38, 11.65], [-14.33, 2.76, 12.53], [-11.94, 1.38, 14.55], [-14.33, 2.76, 15.43], [-14.33, 0.0, 17.61], [-11.94, 1.38, 19.8], [-14.33, 2.76, 20.68], [-11.94, 1.38, 22.7], [-14.33, 2.76, 23.58], [-14.31, -0.04, 25.8], [-11.82, 1.27, 27.95], [-14.11, 2.58, 28.86], [-7.17, 1.38, 6.63], [-9.55, 2.76, 7.17], [-9.55, 0.0, 9.47], [-7.16, 1.38, 11.65], [-9.55, 2.76, 12.53], [-7.16, 1.38, 14.55], [-9.55, 2.76, 15.43], [-9.55, 0.0, 17.61], [-7.16, 1.38, 19.8], [-9.55, 2.76, 20.68], [-7.16, 1.38, 22.7], [-9.55, 2.76, 23.58], [-9.57, 0.03, 25.69], [-7.14, 1.36, 28.2], [-9.57, 2.73, 28.86], [-9.56, 5.52, 6.63], [-11.94, -1.38, 7.17], [-11.94, 4.14, 9.47], [-9.55, 5.51, 11.65], [-11.94, -1.38, 12.53], [-9.55, 5.51, 14.55], [-11.94, -1.38, 15.43], [-11.94, 4.14, 17.61], [-9.55, 5.51, 19.8], [-11.94, -1.38, 20.68], [-9.55, 5.51, 22.7], [-11.94, -1.38, 23.58], [-12.0, 4.08, 25.81], [-9.58, 5.47, 27.84], [-11.97, -1.47, 28.56], [-2.39, 1.38, 6.63], [-4.78, 2.76, 7.17], [-4.77, 0.0, 9.47], [-2.39, 1.38, 11.65], [-4.78, 2.76, 12.53], [-2.39, 1.38, 14.55], [-4.78, 2.76, 15.43], [-4.78, 0.0, 17.61], [-2.39, 1.38, 19.8], [-4.78, 2.76, 20.68], [-2.39, 1.38, 22.7], [-4.78, 2.76, 23.58], [-4.71, 0.09, 25.77], [-2.42, 1.33, 28.44], [-4.82, 2.87, 28.91], [-4.78, 5.52, 6.63], [-7.17, -1.38, 7.17], [-7.16, 4.14, 9.47], [-4.78, 5.51, 11.65], [-7.16, -1.38, 12.53], [-4.78, 5.51, 14.55], [-7.16, -1.38, 15.43], [-7.16, 4.14, 17.61], [-4.78, 5.51, 19.8], [-7.16, -1.38, 20.68], [-4.78, 5.51, 22.7], [-7.16, -1.38, 23.58], [-7.19, 4.02, 25.73], [-4.82, 5.48, 27.74], [-7.17, -1.35, 27.98], [-14.33, -2.76, 6.63], [-0.0, 2.76, 7.17], [-16.71, -4.13, 9.47], [-14.33, -2.76, 11.65], [0.0, 2.76, 12.53], [-14.33, -2.76, 14.55], [0.0, 2.76, 15.43], [0.0, 0.0, 17.61], [-14.33, -2.76, 19.8], [0.0, 2.76, 20.68], [-14.33, -2.76, 22.7], [0.0, 2.76, 23.58], [-16.68, -4.01, 25.85], [-14.46, -2.73, 28.45], [-0.22, 3.11, 28.91], [-0.0, 5.52, 6.63], [-2.39, 6.89, 7.17], [-2.39, 4.14, 9.47], [-16.72, 1.38, 11.65], [-2.39, 6.89, 12.53], [-16.72, 1.38, 14.55], [-2.39, 6.89, 15.43], [-2.39, 4.14, 17.61], [-16.72, 1.38, 19.8], [-2.39, 6.89, 20.68], [-16.72, 1.38, 22.7], [-2.39, 6.89, 23.58], [-2.38, 4.09, 25.73], [-16.67, 1.47, 27.64], [-2.45, 6.74, 28.43], [-9.5, 2.2, 49.37], [-12.14, 3.94, 48.41], [-8.05, 5.04, 48.48], [-6.27, -1.29, 47.32], [-10.49, -2.26, 47.27], [-8.86, 0.16, 46.48], [-4.7, 1.12, 46.43], [-11.66, 2.03, 45.6], [-7.4, 3.09, 45.64], [-6.04, 6.04, 44.57], [-10.2, 5.0, 44.56], [-8.58, -0.91, 43.63], [-4.41, 0.13, 43.63], [-11.13, 0.34, 42.6], [-6.95, 1.37, 42.6], [-5.53, 4.3, 41.72], [-9.71, 3.27, 41.72], [-8.29, 6.2, 40.83], [-4.11, 7.23, 40.83], [-10.84, -0.82, 39.8], [-6.66, 0.21, 39.8], [-5.02, 2.49, 38.78], [-9.2, 1.46, 38.78], [-7.78, 4.39, 37.89], [-11.96, 3.35, 37.89], [-10.54, -1.99, 37.0], [-6.36, -0.96, 37.0], [-4.72, 1.31, 35.96], [-8.89, 0.32, 35.98], [-7.25, 2.58, 34.92], [-11.45, 1.62, 35.0], [-10.04, 4.61, 34.15], [-5.79, 5.51, 34.15], [-4.47, 0.11, 33.14], [-8.71, -0.7, 33.15], [-6.96, 1.48, 32.12], [-11.26, 0.72, 32.21], [-9.48, 2.89, 31.43], [-5.15, 3.64, 31.38], [-7.64, 5.57, 30.83], [-1.14, 4.27, 49.37], [-3.79, 6.01, 48.41], [-16.41, 2.97, 48.48], [-14.62, -3.35, 47.32], [-2.13, -0.2, 47.27], [-0.5, 2.22, 46.48], [-13.06, -0.94, 46.43], [-3.3, 4.09, 45.6], [-15.76, 1.02, 45.64], [-14.4, 3.97, 44.57], [-1.84, 7.07, 44.56], [-0.23, 1.16, 43.63], [-12.76, -1.94, 43.63], [-2.77, 2.41, 42.6], [-15.31, -0.69, 42.6], [-13.89, 2.24, 41.72], [-1.35, 5.34, 41.72], [-16.65, 4.13, 40.83], [-12.47, 5.17, 40.83], [-2.48, 1.24, 39.8], [-15.01, -1.86, 39.8], [-13.38, 0.42, 38.78], [-0.84, 3.53, 38.78], [-16.14, 2.32, 37.89], [-3.6, 5.42, 37.89], [-2.18, 0.08, 37.0], [-14.72, -3.02, 37.0], [-13.07, -0.72, 36.0], [-0.55, 2.37, 36.03], [-15.62, 0.53, 34.99], [-3.07, 3.55, 34.92], [-1.71, 6.47, 33.99], [-14.11, 3.56, 34.13], [-12.66, -1.74, 33.16], [-0.18, 1.18, 33.32], [-15.25, -0.65, 32.3], [-2.72, 2.3, 32.16], [-1.02, 4.44, 31.13], [-13.9, 1.78, 31.36], [-0.0, 7.64, 30.7]], "relaxed_positions_A": [[-11.94, 1.38, 6.63], [-14.33, 2.76, 7.17], [-14.33, 0.0, 9.47], [-11.94, 1.38, 11.65], [-14.33, 2.76, 12.53], [-11.94, 1.38, 14.55], [-14.33, 2.76, 15.43], [-14.33, 0.0, 17.61], [-11.94, 1.38, 19.8], [-14.33, 2.76, 20.68], [-11.94, 1.38, 22.7], [-14.33, 2.76, 23.58], [-14.32, -0.03, 25.78], [-11.82, 1.27, 27.96], [-14.11, 2.57, 28.86], [-7.17, 1.38, 6.63], [-9.55, 2.76, 7.17], [-9.55, 0.0, 9.47], [-7.16, 1.38, 11.65], [-9.55, 2.76, 12.53], [-7.16, 1.38, 14.55], [-9.55, 2.76, 15.43], [-9.55, 0.0, 17.61], [-7.16, 1.38, 19.8], [-9.55, 2.76, 20.68], [-7.16, 1.38, 22.7], [-9.55, 2.76, 23.58], [-9.57, 0.02, 25.68], [-7.14, 1.38, 28.21], [-9.58, 2.74, 28.86], [-9.56, 5.52, 6.63], [-11.94, -1.38, 7.17], [-11.94, 4.14, 9.47], [-9.55, 5.51, 11.65], [-11.94, -1.38, 12.53], [-9.55, 5.51, 14.55], [-11.94, -1.38, 15.43], [-11.94, 4.14, 17.61], [-9.55, 5.51, 19.8], [-11.94, -1.38, 20.68], [-9.55, 5.51, 22.7], [-11.94, -1.38, 23.58], [-11.99, 4.08, 25.79], [-9.58, 5.49, 27.86], [-11.96, -1.47, 28.59], [-2.39, 1.38, 6.63], [-4.78, 2.76, 7.17], [-4.77, 0.0, 9.47], [-2.39, 1.38, 11.65], [-4.78, 2.76, 12.53], [-2.39, 1.38, 14.55], [-4.78, 2.76, 15.43], [-4.78, 0.0, 17.61], [-2.39, 1.38, 19.8], [-4.78, 2.76, 20.68], [-2.39, 1.38, 22.7], [-4.78, 2.76, 23.58], [-4.71, 0.08, 25.74], [-2.43, 1.34, 28.47], [-4.82, 2.88, 28.92], [-4.78, 5.52, 6.63], [-7.17, -1.38, 7.17], [-7.16, 4.14, 9.47], [-4.78, 5.51, 11.65], [-7.16, -1.38, 12.53], [-4.78, 5.51, 14.55], [-7.16, -1.38, 15.43], [-7.16, 4.14, 17.61], [-4.78, 5.51, 19.8], [-7.16, -1.38, 20.68], [-4.78, 5.51, 22.7], [-7.16, -1.38, 23.58], [-7.19, 4.03, 25.73], [-4.83, 5.5, 27.76], [-7.17, -1.33, 28.01], [-14.33, -2.76, 6.63], [-0.0, 2.76, 7.17], [-16.71, -4.13, 9.47], [-14.33, -2.76, 11.65], [0.0, 2.76, 12.53], [-14.33, -2.76, 14.55], [0.0, 2.76, 15.43], [0.0, 0.0, 17.61], [-14.33, -2.76, 19.8], [0.0, 2.76, 20.68], [-14.33, -2.76, 22.7], [0.0, 2.76, 23.58], [-16.68, -4.02, 25.83], [-14.46, -2.72, 28.47], [-0.2, 3.1, 28.9], [-0.0, 5.52, 6.63], [-2.39, 6.89, 7.17], [-2.39, 4.14, 9.47], [-16.72, 1.38, 11.65], [-2.39, 6.89, 12.53], [-16.72, 1.38, 14.55], [-2.39, 6.89, 15.43], [-2.39, 4.14, 17.61], [-16.72, 1.38, 19.8], [-2.39, 6.89, 20.68], [-16.72, 1.38, 22.7], [-2.39, 6.89, 23.58], [-2.38, 4.1, 25.73], [-16.67, 1.48, 27.67], [-2.46, 6.75, 28.47], [-9.5, 2.18, 49.39], [-12.14, 3.92, 48.44], [-8.05, 5.02, 48.5], [-6.27, -1.3, 47.35], [-10.49, -2.28, 47.3], [-8.86, 0.14, 46.5], [-4.7, 1.11, 46.46], [-11.66, 2.01, 45.62], [-7.4, 3.08, 45.67], [-6.04, 6.02, 44.6], [-10.2, 4.98, 44.58], [-8.59, -0.92, 43.66], [-4.41, 0.11, 43.66], [-11.13, 0.32, 42.63], [-6.95, 1.36, 42.63], [-5.53, 4.29, 41.74], [-9.71, 3.26, 41.74], [-8.29, 6.18, 40.85], [-4.11, 7.22, 40.85], [-10.84, -0.84, 39.83], [-6.66, 0.19, 39.83], [-5.02, 2.48, 38.8], [-9.2, 1.44, 38.8], [-7.78, 4.37, 37.91], [-11.96, 3.34, 37.91], [-10.54, -2.0, 37.03], [-6.36, -0.97, 37.03], [-4.72, 1.3, 35.95], [-8.89, 0.31, 35.98], [-7.25, 2.57, 34.92], [-11.44, 1.6, 35.0], [-10.05, 4.59, 34.15], [-5.79, 5.5, 34.15], [-4.47, 0.1, 33.16], [-8.71, -0.71, 33.16], [-6.96, 1.46, 32.09], [-11.25, 0.7, 32.18], [-9.48, 2.88, 31.43], [-5.14, 3.64, 31.39], [-7.65, 5.54, 30.85], [-1.14, 4.25, 49.39], [-3.79, 5.99, 48.44], [-16.41, 2.95, 48.5], [-14.63, -3.37, 47.35], [-2.13, -0.21, 47.3], [-0.5, 2.21, 46.5], [-13.06, -0.96, 46.46], [-3.3, 4.08, 45.62], [-15.76, 1.01, 45.67], [-14.4, 3.96, 44.6], [-1.84, 7.05, 44.58], [-0.23, 1.15, 43.66], [-12.76, -1.96, 43.66], [-2.77, 2.39, 42.63], [-15.31, -0.71, 42.63], [-13.89, 2.22, 41.74], [-1.35, 5.32, 41.74], [-16.65, 4.12, 40.85], [-12.47, 5.15, 40.85], [-2.48, 1.23, 39.83], [-15.01, -1.87, 39.83], [-13.38, 0.41, 38.8], [-0.84, 3.51, 38.8], [-16.14, 2.3, 37.91], [-3.6, 5.41, 37.91], [-2.18, 0.06, 37.03], [-14.72, -3.04, 37.03], [-13.07, -0.73, 36.0], [-0.55, 2.36, 36.03], [-15.61, 0.52, 35.0], [-3.06, 3.54, 34.93], [-1.71, 6.46, 33.99], [-14.11, 3.56, 34.14], [-12.67, -1.74, 33.18], [-0.18, 1.18, 33.33], [-15.25, -0.65, 32.29], [-2.71, 2.3, 32.14], [-1.03, 4.45, 31.13], [-13.89, 1.78, 31.36], [0.03, 7.64, 30.7]], "largest_force_eV_per_A": 0.076}, "notes_on_the_results": {"warnings": ["RbLaSe₂'s bare levels, and so the dipole, are those of its partly filled plane, and may be far from a real surface's. So may the line-up, where the crystals hardly bond."]}, "run_times": ["structure search with the learned potential PET-MAD and D3 (185 atoms): 176 s on 16 vCPUs (AMD EPYC).", "r²SCAN+rVV10 potentials and edges of a bulk crystal in our DFT code, 2 runs (4 to 5 atoms): 5 to 6 s each on 16 vCPUs (AMD EPYC).", "HSE06 band edges of a bulk crystal in our DFT code, 2 runs (4 to 5 atoms): 8 to 10 s each on 16 vCPUs (AMD EPYC).", "r²SCAN+rVV10 relaxation of a slab in our DFT code, 3 runs (80 to 185 atoms): 89 to 510 s each on 16 vCPUs (Intel Xeon).", "r²SCAN+rVV10 single point of a slab in our DFT code, 3 runs (80 to 185 atoms): 163 to 433 s each on 16 vCPUs (Intel Xeon)."]}